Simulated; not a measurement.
{"series": "The 180° wall on (10-10), the zigzag inversion boundary IDB*, in ZnO alloyed with Be, in arrangement 1", "what_changes": "the share of its Zn that is replaced", "about": "These values are gathered from the members' own records, and the series may have further members that aren't given here. A pair of members is compared in the methods that have both. The methods disagree on it if two put it in opposite orders, each by more than any stated margin, and it's otherwise too close to tell if one is within that margin. Signs are counted likewise. A percentage is null where the mean size is within the margin. Agreement between methods doesn't show that they're right.", "quantities": [{"quantity": "the wall's energy, in mJ/m²", "methods_and_checks": ["Plane-wave PAW DFT at 0 K in the DFT code. The structures are r²SCAN+rVV10's, and the other methods are single points on those, scaled to their own lattices. No directly measured wall energy was found to check these against."], "members": [{"member": "8.3%", "r²SCAN+rVV10": 190.0, "r²SCAN": 171.0, "PBEsol": 167.0, "LDA": 194.0, "HSE06": 146.0}, {"member": "16.7%", "r²SCAN+rVV10": 187.0, "r²SCAN": 169.0, "PBEsol": 166.0, "LDA": 194.0, "HSE06": 145.0}, {"member": "25.0%", "r²SCAN+rVV10": 179.0, "r²SCAN": 162.0, "PBEsol": 162.0, "LDA": 191.0, "HSE06": 137.0}], "agreement": {"margin": 10.0, "all methods": {"on_each_member's_sign": {"agree": 3, "disagree": 0}, "on_each_pair's_order": {"agree": 0, "disagree": 0, "too_close_to_tell": 3}}, "r²SCAN against r²SCAN+rVV10": {"on_each_member's_sign": {"agree": 3, "disagree": 0}, "on_each_pair's_order": {"agree": 0, "disagree": 0, "too_close_to_tell": 3}, "mean_difference": -18.0, "mean_absolute_difference_as_percent_of_the_mean_size": 9.7, "mean_absolute_difference_in_changes_between_members_as_percent_of_their_mean_size": null}, "PBEsol against r²SCAN+rVV10": {"on_each_member's_sign": {"agree": 3, "disagree": 0}, "on_each_pair's_order": {"agree": 0, "disagree": 0, "too_close_to_tell": 3}, "mean_difference": -20.3, "mean_absolute_difference_as_percent_of_the_mean_size": 11.0, "mean_absolute_difference_in_changes_between_members_as_percent_of_their_mean_size": null}, "LDA against r²SCAN+rVV10": {"on_each_member's_sign": {"agree": 3, "disagree": 0}, "on_each_pair's_order": {"agree": 0, "disagree": 0, "too_close_to_tell": 3}, "mean_difference": 7.67, "mean_absolute_difference_as_percent_of_the_mean_size": 4.1, "mean_absolute_difference_in_changes_between_members_as_percent_of_their_mean_size": null}, "HSE06 against r²SCAN+rVV10": {"on_each_member's_sign": {"agree": 3, "disagree": 0}, "on_each_pair's_order": {"agree": 0, "disagree": 0, "too_close_to_tell": 3}, "mean_difference": -42.7, "mean_absolute_difference_as_percent_of_the_mean_size": 23.0, "mean_absolute_difference_in_changes_between_members_as_percent_of_their_mean_size": null}}}, {"quantity": "the mean barrier to one step of the wall, in mJ/m²", "methods_and_checks": ["Plane-wave PAW DFT at 0 K in the DFT code. The structures are r²SCAN+rVV10's, and the other methods are single points on those, scaled to their own lattices. These barriers are for a periodic cell, and none has been checked against a measurement. In AlN eight defects' effects on one changed by 100% of their mean size, on average, in a cell of twice the area. The wall was held flat, so that all the rows of atoms in one plane reverse together. A wall that moves row by row meets lower barriers."], "members": [{"member": "8.3%", "r²SCAN+rVV10": 253.0, "r²SCAN": 246.0, "PBEsol": 250.0, "LDA": 279.0, "HSE06": 240.0}, {"member": "16.7%", "r²SCAN+rVV10": 283.0, "r²SCAN": 277.0, "PBEsol": 280.0, "LDA": 311.0, "HSE06": 271.0}, {"member": "25.0%", "r²SCAN+rVV10": 278.0, "r²SCAN": 270.0, "PBEsol": 278.0, "LDA": 311.0, "HSE06": 259.0}], "agreement": {"margin": 10.0, "all methods": {"on_each_member's_sign": {"agree": 3, "disagree": 0}, "on_each_pair's_order": {"agree": 2, "disagree": 0, "too_close_to_tell": 1}}, "r²SCAN against r²SCAN+rVV10": {"on_each_member's_sign": {"agree": 3, "disagree": 0}, "on_each_pair's_order": {"agree": 2, "disagree": 0, "too_close_to_tell": 1}, "mean_difference": -7.0, "mean_absolute_difference_as_percent_of_the_mean_size": 2.6, "mean_absolute_difference_in_changes_between_members_as_percent_of_their_mean_size": 6.7}, "PBEsol against r²SCAN+rVV10": {"on_each_member's_sign": {"agree": 3, "disagree": 0}, "on_each_pair's_order": {"agree": 2, "disagree": 0, "too_close_to_tell": 1}, "mean_difference": -2.0, "mean_absolute_difference_as_percent_of_the_mean_size": 0.7, "mean_absolute_difference_in_changes_between_members_as_percent_of_their_mean_size": 10.0}, "LDA against r²SCAN+rVV10": {"on_each_member's_sign": {"agree": 3, "disagree": 0}, "on_each_pair's_order": {"agree": 2, "disagree": 0, "too_close_to_tell": 1}, "mean_difference": 29.0, "mean_absolute_difference_as_percent_of_the_mean_size": 10.7, "mean_absolute_difference_in_changes_between_members_as_percent_of_their_mean_size": 23.3}, "HSE06 against r²SCAN+rVV10": {"on_each_member's_sign": {"agree": 3, "disagree": 0}, "on_each_pair's_order": {"agree": 2, "disagree": 0, "too_close_to_tell": 1}, "mean_difference": -14.7, "mean_absolute_difference_as_percent_of_the_mean_size": 5.4, "mean_absolute_difference_in_changes_between_members_as_percent_of_their_mean_size": 23.3}}}]}